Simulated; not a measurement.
{"reaction": "MnCp2 + AlCl3 → MnCpCl + AlCpCl2", "what": "Exchange of ligands in the gas: Cp on Mn changes places with Cl on the Al of AlCl3.", "abbreviations": {"Cp": "cyclopentadienyl, C5H5"}, "about": "One reaction of two uncharged molecules in the gas. The first is a precursor for atomic layer or chemical vapour deposition, a fragment of one or the product of its earlier exchanges, and the other a co-reactant, etchant, by-product or radical that it may meet. Such reactions run where doses overlap, and are only analogues of those on a surface. The reaction was listed by rule, so the same pair may react faster in another way, and its molecules may never have been made. Each is taken as a monomer, though some, such as BH3 and many of Al's, dimerise. Formulas show which atoms are joined, and no multiple bonds.", "method": {"program": "PySCF 2.15.1, in Gaussian basis sets with density fitting. Elements beyond Kr have scalar-relativistic core potentials, and lighter ones no relativity.", "search": "The learned potential OrbMol-v2 searched each molecule's shapes, conformers and spins. It sought the path from random guesses with the bonds half made, and by drawing the free molecules together, and followed each saddle down on both sides. Isomers of one complex are taken to interconvert freely.", "structures": "The lowest few forms of each molecule and the lowest path's saddles were relaxed in ωB97X-D3(BJ), in def2-TZVP with def2-SVP on C and H. So were that path's intermediates, and the reactants' complex and the deepest one where the potential binds them by over 34 kJ/mol, in one whole spin. That functional also gave the harmonic vibrations (by finite differences), the dipoles, the Mayer bond orders and the Hirshfeld charges, whose free atoms are spherical, spin-restricted Hartree–Fock ones. A structure that is marked as repeated is ωB97X-V's instead, as are its vibrations.", "energies": "Single points on those structures in def2-TZVPD, with no counterpoise correction. ωB97M-V is the main method, and each molecule has the spin that is lowest in it. Open shells are unrestricted, and so is a singlet saddle, pair's complex or molecule with a partly filled d shell, where ωB97X-D3(BJ) finds that lower. Those states were tested for stability only in that functional, from which the others start. The d⁰ molecules of Cr, Ru and Os were tested too, unless a doubt says otherwise, but are taken as open shells only where all four functionals prefer that by 8 kJ/mol or more, since exact exchange favours it. Other singlet molecules are restricted and untested. r²SCAN has no exact exchange, and usually puts barriers too low. Spin–orbit coupling is left out, but for the levels of free O, OH and halogen atoms, which are from separate first-order PBE0 runs in our DFT code.", "thermal_terms": "Ideal gases at 1 bar, of rigid rotors with unscaled harmonic vibrations, each in one conformer. The entropy of modes under about 100 cm⁻¹ is damped by Grimme's formula. All the methods share these terms.", "rates": "Transition-state theory from the free reactants over each saddle, with Eckart's tunnelling. That is in series with their meeting, as hard spheres 5 Å across, and with the products' parting, by detailed balance with such a meeting (or for a single product, with its falling apart at kT/h). They're forward rates, in the limit of high pressure, with any complex in a steady state. An error of 10 kJ/mol changes one eightfold at 300 °C. The shared entropies' error can be tenfold too, and isn't in the spread."}, "known_errors": ["Against measurements on small molecules, ωB97M-V missed three of our five marks. Its reaction enthalpies are off by 7 kJ/mol on average (8%) in 27 cases with no transition metal, which passed, and by 20 (24%) in 14 with one, which missed. Its 16 rates of abstraction are off threefold on average, which passed. Its 12 other rates are off twentyfold, and their changes between like cases by 106%, which missed. The worst are its only two of transition metals: Ti(NMe2)4 with NH3 is ten million times too slow, for no known reason, and Fe(CO)4 with H2, which changes spin, 20,000 times too fast. Its 20 activation energies are off by 7 kJ/mol (42%), which missed. In that order CCSD(T), which lacks that Ti case, is off by 6%, 16%, elevenfold, eightfold and 21%. Four more cases have no calculated rate. Nearly all the rates are of silanes and germanes, and none is of Mo, W, Ru, Rh or Ir, nor of an exchange between centres, a silylation, an addition to an oxo or a transfer of O.", "In 47 random cases with a rate, most of them small, a separate search from other random starts gave one over ten times higher in 1 (2%), by 300,000 times, and over ten times lower in 2.", "DFT refines only the potential's lowest saddle for a stage, unless that fails. "], "molecules": {"MnCp2": {"spin": "sextet", "other_spins_over_it_kJ_mol": {"doublet": {"ωB97M-V": 12.3, "PW6B95-D3(BJ)": 16.5, "PBE0-D3(BJ)": 40.4, "r²SCAN-D4": -11.2}}, "reacting_bonds": ["Mn–C 2.39 Å, order 0.28; summed over that group's 5 donor atoms, 1.41"], "charges_e": ["Mn +0.37"], "dipole_D": 0.06, "symmetry_number": 10}, "AlCl3": {"spin": "singlet", "reacting_bonds": ["Al–Cl 2.07 Å, order 1.27"], "charges_e": ["Al +0.54"], "dipole_D": 0.0, "symmetry_number": 6}, "MnCpCl": {"spin": "sextet", "reacting_bonds": ["Mn–Cl 2.21 Å, order 0.99"], "charges_e": ["Mn +0.42"], "dipole_D": 3.22, "symmetry_number": 5}, "AlCpCl2": {"spin": "singlet", "reacting_bonds": ["Al–C 2.19 Å, order 0.47; summed over that group's 5 donor atoms, 2.18"], "charges_e": ["Al +0.46"], "dipole_D": 4.17, "symmetry_number": 1}}, "reaction_enthalpy_at_298_K_kJ_mol": {"ωB97M-V": 2.2, "PW6B95-D3(BJ)": -6.9, "PBE0-D3(BJ)": -9.4, "r²SCAN-D4": -3.4, "range": "11.6 kJ/mol, of values near zero", "signs": "differ"}, "of_which_zero_point_kJ_mol": 4.4, "ωB97M-V_reaction_free_energy_at_1_bar_kJ_mol": {"100 °C": -0.8, "200 °C": -1.9, "300 °C": -3.1, "400 °C": -4.3}, "paths": [{"whole_spin": "sextet", "tries": 80, "path": "The lowest found. A lower one may exist.", "stages": [{"repeated": "So it was repeated in ωB97X-V, which gave any structure and vibrations here.", "no_saddle_in_DFT": "On the potential the free reactants can fall together into an intermediate with both the old and the new bonds with no barrier. ωB97X-V single points at 26 places on that approach, from +2 to -127 kJ/mol over those molecules in their lowest spins (with the zero of the first run), rise by 8 kJ/mol, so there may be a barrier of up to about that, but a search from their top found no saddle of this reaction."}, {"no_barrier": "On the potential the free products can fall together into an intermediate with both the old and the new bonds with no barrier. ωB97X-D3(BJ) single points at 23 places on that approach, from +3 to -156 kJ/mol over those molecules in their lowest spins, show none over 4 kJ/mol, though one between two of them wouldn't show, and that functional and basis tend to bind more than ωB97M-V does."}], "lowest_complexes_found": [{"what": "an intermediate with both the old and the new bonds", "enthalpy_over_the_free_reactants_at_298_K_kJ_mol": {"ωB97M-V": -121.4, "PW6B95-D3(BJ)": -124.8, "PBE0-D3(BJ)": -129.5, "r²SCAN-D4": -124.3, "range": "8.1 kJ/mol, 6% of their mean size", "signs": "agree"}, "entropy_at_298_K_J_mol_K": -172.2, "parting": ["Mn–C 2.51 Å, order 0.25; summed over that group's 5 donor atoms, 0.42", "Al–Cl 2.19 Å, order 0.81"], "forming": ["Mn–Cl 2.50 Å, order 0.44", "Al–C 2.02 Å, order 0.75; summed over that group's 5 donor atoms, 1.03"], "other_bonds_between_the_two": ["Mn–Cl 2.61 Å, order 0.37"], "charge_on_the_first_reactants_atoms_e": 0.11, "spin_on_them": 4.84}]}], "rates": {"no_saddle": "The methods enter only by the reaction's free energy, so their agreement says nothing of the rate's error.", "°C": [100, 200, 300, 400], "log10_rate_constant_cm3_per_molecule_and_s": {"ωB97M-V": [-9.9, -9.8, -9.7, -9.6], "PW6B95-D3(BJ)": [-9.6, -9.6, -9.5, -9.5], "PBE0-D3(BJ)": [-9.6, -9.6, -9.5, -9.5], "r²SCAN-D4": [-9.7, -9.6, -9.6, -9.5], "range": [0.3, 0.2, 0.2, 0.1]}, "ωB97M-V_log10_chance_per_collision": [-0.2, -0.2, -0.2, -0.2], "ωB97M-V_limited_at_300_°C_by": "the reactants' meeting, so this is only a ceiling, and the need to line up can make the real rate far lower"}, "doubts": ["Some of these results are doubtful; see the notes after them."], "notes_on_the_results": {"doubts": ["MnCp2 is lower as a doublet in r²SCAN-D4 (11 kJ/mol), but every method's values are for the sextet.", "A stage of the sextet path has no saddle in DFT, and its rate takes that stage to be no bottleneck.", "At 100 °C and 1 bar a complex's free energy in ωB97M-V is 65 kJ/mol under both the free reactants' and the products'. So once collisions have cooled it the pair can be held there, and the products may come far more slowly than this rate, which counts only free reactants."]}, "run_times": ["search over shapes, conformers and spins, with the learned potential OrbMol-v2, 4 runs (4 to 21 atoms): 13 to 201 s each on 4 vCPUs (AMD EPYC).", "ωB97X-D3(BJ) relaxations and vibrations, and single points in four functionals, in PySCF, 3 runs (12 to 21 atoms): 547 to 6,559 s each on 8 vCPUs (AMD EPYC).", "ωB97X-D3(BJ) relaxations and vibrations, and single points in four functionals, in PySCF (4 atoms): 68 s on 4 vCPUs (AMD EPYC).", "search for a reaction's path, with the learned potential OrbMol-v2 (25 atoms): 1,057 s on 16 vCPUs (AMD EPYC).", "ωB97X-D3(BJ) single points along a path, and a saddle search from its top, in PySCF (25 atoms): 35,757 s on 16 vCPUs (AMD EPYC).", "ωB97X-V single points along a path, and a saddle search from its top, in PySCF (25 atoms): 29,751 s on 32 vCPUs (Intel Xeon).", "ωB97X-D3(BJ) single points along a path, in PySCF (25 atoms): 4,279 s on 16 vCPUs (AMD EPYC).", "ωB97X-D3(BJ) relaxation of a complex, its vibrations, and single points in four functionals, in PySCF, 2 runs (25 atoms): 5,841 to 8,084 s each on 16 vCPUs (AMD EPYC).", "ωB97X-V relaxation of a complex, its vibrations, and single points in four functionals, in PySCF (25 atoms): 10,177 s on 32 vCPUs (AMD EPYC)."]}